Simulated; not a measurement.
{"material": "P-3m1 Pr₂O₂S(01-11) on Cmcm BaZnOS(010)", "family": "junctions of semiconductors and insulators", "design": {"substrate": "BaZnOS", "film": "Pr2O2S", "fit": 1}, "method": "One abrupt interface between two stoichiometric slabs in vacuum, at 0 K, with the film strained to the substrate. Indices are on the axes of each space group's standard setting. Each crystal was relaxed beforehand in r²SCAN+rVV10 in VASP. The learned potential PET-MAD ranked its faces and endings, and with D3 chose the arrangement, and but for magnetic metals and some other magnets set the film's thinning and inner displacements and each slab's far face, which DFT holds as they are. r²SCAN+rVV10 in our DFT code (PAW, 480 eV, dipole correction) relaxed up to 6 Å on each side of the interface, and the same atoms of each slab alone, for up to three pairs of endings. The values are those of the pair with the highest work of separation less the cost of its two cuts, which is the potential's less what the bare slabs gain in DFT. Band edges are those of the unstrained bulk crystals in HSE06, plus any spin–orbit shift from r²SCAN in VASP, lined up by the atoms' potentials in each slab's middle, and followed to the interface along any field there.", "check_against_measurements": {"summary": "The valence offsets were compared with published measurements on 103 pairs, whatever face was measured, and the conduction offsets on 40, many of them derived from measured gaps. They were 0.91 and 0.93 eV off (root mean square). Half of the valence offsets were within 0.38 eV, but 19 missed by over 1 eV, and the worst by 3.9 eV. Sorted afterwards, those with a face that is said to be made neutral by a partly filled plane, or with a warning of a field, did no better than predicting no change, and those with a gap of over 6 eV were about 1.2 eV off. The work and the dipole are unchecked. About a fifth of the library was added after this comparison: most of its magnets, ordered alloys and semimetals, every crystal of over 24 atoms, and those with Pr, Nd or a noble gas.", "properties": {"valence offset": {"bar": "missed, with a mean error in a change of 0.92 eV, against a bar of 0.35 and 1.76 for predicting no change", "least_change_taken_as_resolved": "0.95 eV"}, "conduction offset": {"bar": "missed, with a mean error in a change of 0.70 eV, against a bar of 0.35 and 1.42 for predicting no change", "least_change_taken_as_resolved": "0.95 eV"}}}, "known_limit": "Our DFT code often warns that a k-mesh, which is shifted off Γ, lacks the crystal's symmetry. For 107 bulk crystals with that warning, the HSE06 gaps were within 0.1 eV of VASP's. Its effect on the slabs is untested.", "warnings": ["The 4f electrons of Pr are held in the core, as for a trivalent atom, by pslibrary's PAW files with an added f projector that was set by agreement with VASP.", "In real Pr₂O₂S, 4f levels can lie inside this gap, which may then be narrower by over 1 eV, with a higher valence edge, and neither code has them.", "Nothing tests how far the two crystals would react in time, or whether this interface could be grown. Other faces, endings or oxygen contents can give very different values."], "substrate": {"formula": "BaZnOS", "space_group": "Cmcm", "lattice_lengths_A": [3.932, 12.838, 6.094], "face": "(010)", "cells_in_the_ending": 1, "outer_planes_before_relaxing": "S, BaZn at 1.2 Å, O₂ at 2.5 Å", "on_the_relaxed_bare_face": "each element's outermost atom lies at a depth of 0.0 Å for S, 1.2 Å for Zn, 1.2 Å for Ba and 2.5 Å for O", "hse06_gap_eV": 3.38, "r2scan_rvv10_gap_without_spin_orbit_coupling_eV": 2.62, "spin_orbit_coupling_included": true, "bare_ionisation_energy_eV": 6.26, "bare_electron_affinity_eV": 2.89}, "film": {"formula": "Pr2O2S", "space_group": "P-3m1", "lattice_lengths_A": [3.997, 3.997, 6.865], "face": "(01-11)", "cells_in_the_ending": 1, "outer_planes_before_relaxing": "O, PrS at 0.8 Å, Pr at 1.1 Å, O at 1.8 Å", "on_the_relaxed_bare_face": "each element's outermost atom lies at a depth of 0.0 Å for O, 0.5 Å for Pr and 0.6 Å for S", "note": "The lattice lengths are the unstrained crystal's, and the bare levels the strained film's.", "hse06_gap_eV": 3.88, "r2scan_rvv10_gap_without_spin_orbit_coupling_eV": 3.16, "spin_orbit_coupling_included": true, "bare_ionisation_energy_eV": 5.75, "bare_electron_affinity_eV": 1.88}, "fit": "3 cells of Pr₂O₂S(01-11) on 4 of BaZnOS(010), with [1-101] along [20-1], in 95.9 Å² and 186 atoms; the film is strained by +2.3% and +1.7% in the plane and −1.1% along its normal", "values": {"valence_offset_eV": 0.08, "conduction_offset_eV": 0.58, "work_of_separation_J_per_m2": 0.59, "shortest_distance_across_A": 2.89, "interface_dipole_eV": -0.43, "alignment": "between types I and II, as the two valence edges are nearly level"}, "standard_errors": {}, "definitions": {"valence_offset_eV": "The film's valence edge less the substrate's.", "conduction_offset_eV": "The film's conduction edge less the substrate's.", "work_of_separation_J_per_m2": "The energy to part the interface into two relaxed slabs, with the film still strained.", "shortest_distance_across_A": "The shortest distance between an atom of the substrate and one of the film.", "interface_dipole_eV": "How far joining raises the film's levels against the substrate's, from where a common vacuum level puts them."}, "search": ["the learned potential PET-MAD, with D3's dispersion, relaxed 32 placings, and has a work of separation of 0.60 J/m² for this one", "BaZnOS ends, before relaxing and in one cell of its face, in S, BaZn at 1.2 Å, O₂ at 2.5 Å", "Pr₂O₂S ends, before relaxing and in one cell of its face, in O, PrS at 0.8 Å, Pr at 1.1 Å, O at 1.8 Å", "the potential has no spin, and was given La in place of Pr"], "other_endings": [], "bonding": "shortest distance across 2.89 Å (Pr–S, the film's atom first); contacts within 1.17 times their covalent radii and 0.7 Å of both atoms' shortest: Pr–S 4.2 per nm² at 2.89–3.17 Å, O–Ba 1.0 per nm² at 3.13 Å, S–Ba 1.0 per nm² at 3.51 Å, Pr–Ba 2.1 per nm² at 4.06–4.09 Å", "structure": {"cell_A": [[7.864, 6.094, 0.0], [-7.864, 6.094, 0.0], [0.0, 0.0, 50.4]], "symbols": "S Ba Zn O O Zn Ba S S Ba Zn O O Zn Ba S S Ba Zn O O Zn Ba S S Ba Zn O O Zn Ba S S Ba Zn O O Zn Ba S S Ba Zn O O Zn Ba S S Ba Zn O O Zn Ba S S Ba Zn O O Zn Ba S S Ba Zn O O Zn Ba S S Ba Zn O O Zn Ba S S Ba Zn O O Zn Ba S S Ba Zn O O Zn Ba S O Pr S Pr O O Pr S Pr O O Pr S Pr O O Pr S Pr O O Pr S Pr O O Pr S Pr O O Pr S Pr O O Pr S Pr O O Pr S Pr O O Pr S Pr O O Pr S Pr O O Pr S Pr O O Pr S Pr O O Pr S Pr O O Pr S Pr O O Pr S Pr O O Pr S Pr O O Pr S Pr O", "substrate_atoms": 96, "positions_from_the_learned_potential_A": [[-1.97, 7.62, 6.92], [-1.96, 10.66, 8.09], [-3.93, 7.62, 8.09], [3.93, 3.07, 9.38], [-3.93, 6.06, 9.37], [-0.0, 10.66, 10.67], [-1.96, 7.62, 10.73], [-1.97, 10.67, 11.86], [-3.93, 7.62, 13.32], [3.93, 4.57, 14.43], [-1.97, 7.62, 14.54], [-1.97, 9.14, 15.8], [-1.97, 6.09, 15.8], [5.9, 4.57, 17.06], [-0.0, 7.62, 17.17], [3.93, 4.57, 18.28], [-1.94, 7.62, 19.69], [5.91, 4.58, 20.81], [-3.87, 7.61, 20.91], [-3.86, 9.11, 22.19], [-3.88, 6.12, 22.22], [-0.0, 10.68, 23.46], [-1.89, 7.62, 23.55], [-1.94, 10.61, 24.67], [1.96, 1.52, 6.92], [1.97, 4.57, 8.09], [-0.0, 1.52, 8.09], [-0.0, 3.07, 9.38], [-0.0, 12.15, 9.37], [3.93, 4.57, 10.67], [-5.89, 7.62, 10.73], [1.97, 4.57, 11.86], [0.0, 1.52, 13.32], [0.0, 4.57, 14.43], [-5.9, 7.62, 14.54], [1.97, 3.05, 15.8], [-5.9, 6.09, 15.8], [1.97, 4.57, 17.06], [-3.93, 7.62, 17.17], [0.0, 4.57, 18.28], [1.96, 1.53, 19.78], [1.96, 4.6, 20.87], [-0.07, 1.53, 20.92], [-0.12, 3.02, 22.22], [7.82, 6.13, 22.21], [4.02, 4.56, 23.44], [2.0, 1.55, 23.39], [1.96, 4.51, 24.38], [1.96, 7.62, 6.92], [1.97, 10.66, 8.09], [-0.0, 7.62, 8.09], [-0.0, 9.17, 9.38], [-0.0, 6.06, 9.37], [-3.93, 4.57, 10.67], [1.97, 7.62, 10.73], [-5.9, 4.57, 11.86], [0.0, 7.62, 13.32], [0.0, 10.67, 14.43], [1.97, 7.62, 14.54], [1.97, 9.14, 15.8], [1.97, 6.09, 15.8], [1.97, 10.67, 17.06], [3.93, 7.62, 17.17], [0.0, 10.67, 18.28], [1.98, 7.61, 19.75], [1.97, 10.64, 20.87], [0.01, 7.62, 20.94], [-0.01, 9.11, 22.23], [-0.07, 6.12, 22.22], [-3.91, 4.59, 23.51], [1.97, 7.57, 23.71], [-5.91, 4.65, 24.61], [-1.97, 1.52, 6.92], [-1.96, 4.57, 8.09], [3.93, 7.62, 8.09], [-3.94, 3.07, 9.38], [3.93, 6.06, 9.37], [-0.0, 4.57, 10.67], [-1.96, 1.53, 10.73], [-1.97, 4.57, 11.86], [3.93, 7.62, 13.32], [-3.93, 4.57, 14.43], [-1.97, 1.52, 14.54], [-1.97, 3.05, 15.8], [5.9, 6.09, 15.8], [-1.97, 4.57, 17.06], [-0.0, 1.52, 17.17], [-3.93, 4.57, 18.28], [5.87, 7.62, 19.69], [-1.98, 4.56, 20.81], [3.94, 7.63, 20.97], [-3.9, 3.02, 22.28], [4.0, 6.13, 22.24], [-0.11, 4.56, 23.46], [5.84, 7.61, 23.63], [-1.99, 4.62, 24.78], [-0.88, 9.12, 43.48], [5.9, 5.06, 42.96], [3.51, 3.03, 42.89], [1.23, 9.12, 42.55], [0.2, 11.15, 41.81], [5.39, 5.06, 40.63], [-3.59, 9.13, 39.91], [1.98, 9.12, 39.71], [-0.32, 11.15, 39.51], [-1.41, 9.13, 38.8], [3.79, 3.02, 37.53], [2.69, 9.14, 36.8], [0.39, 11.16, 36.63], [-1.9, 9.1, 36.47], [4.86, 5.06, 35.74], [2.2, 9.12, 34.47], [1.1, 11.17, 33.74], [-1.2, 9.12, 33.58], [4.37, 5.04, 33.42], [-4.6, 5.06, 32.69], [0.62, 11.13, 31.39], [-0.46, 9.11, 30.66], [5.09, 5.06, 30.48], [-5.06, 5.05, 30.32], [1.72, 9.06, 29.58], [-0.98, 9.01, 28.38], [5.84, 5.05, 27.62], [3.69, 7.23, 26.67], [1.21, 9.16, 27.25], [0.16, 11.16, 27.09], [-0.88, 5.06, 43.48], [-1.96, 7.09, 42.96], [-4.36, 5.06, 42.89], [1.23, 5.06, 42.55], [0.2, 7.09, 41.81], [-2.48, 7.09, 40.63], [-3.59, 5.06, 39.91], [1.98, 5.06, 39.71], [-0.32, 7.09, 39.51], [-1.41, 5.06, 38.8], [-4.07, 5.05, 37.53], [2.69, 5.08, 36.8], [0.39, 7.09, 36.63], [-1.9, 5.04, 36.47], [-3.01, 7.09, 35.74], [2.2, 5.05, 34.47], [1.1, 7.11, 33.74], [-1.2, 5.06, 33.58], [-3.5, 7.07, 33.42], [3.26, 7.09, 32.69], [0.67, 7.07, 31.39], [-0.44, 5.07, 30.64], [-2.75, 7.09, 30.49], [2.81, 7.09, 30.32], [1.75, 5.1, 29.5], [-0.91, 5.13, 28.32], [-2.0, 7.07, 27.57], [3.57, 2.93, 27.28], [1.18, 5.04, 27.12], [0.11, 7.19, 26.33], [-0.88, 1.0, 43.48], [-1.96, 3.03, 42.96], [3.51, 7.09, 42.89], [1.23, 0.99, 42.55], [0.2, 3.03, 41.81], [-2.48, 3.03, 40.63], [4.28, 7.1, 39.91], [-5.88, 7.09, 39.71], [-0.32, 3.03, 39.51], [6.45, 7.09, 38.8], [3.79, 7.08, 37.53], [-5.17, 7.11, 36.8], [0.39, 3.03, 36.63], [5.96, 7.07, 36.47], [-3.01, 3.03, 35.74], [-5.66, 7.08, 34.47], [1.1, 3.04, 33.74], [-1.2, 1.0, 33.58], [-3.5, 3.01, 33.42], [3.26, 3.03, 32.69], [0.65, 3.08, 31.38], [-0.49, 1.01, 30.69], [-2.76, 3.03, 30.49], [2.82, 3.05, 30.28], [-6.18, 7.12, 29.65], [-1.05, 1.04, 28.43], [-2.01, 3.08, 27.59], [-4.27, 5.09, 27.56], [1.21, 0.97, 27.37], [0.16, 2.95, 26.73]], "relaxed_positions_A": [[-1.97, 7.62, 6.92], [-1.96, 10.66, 8.09], [-3.93, 7.62, 8.09], [3.93, 3.07, 9.38], [-3.93, 6.06, 9.37], [-0.0, 10.66, 10.67], [-1.96, 7.62, 10.73], [-1.97, 10.67, 11.86], [-3.93, 7.62, 13.32], [3.93, 4.57, 14.43], [-1.97, 7.62, 14.54], [-1.97, 9.14, 15.8], [-1.97, 6.09, 15.8], [5.9, 4.57, 17.06], [0.0, 7.62, 17.17], [3.93, 4.57, 18.28], [-1.95, 7.61, 19.69], [5.9, 4.57, 20.82], [-3.88, 7.6, 20.92], [-3.87, 9.1, 22.2], [-3.89, 6.11, 22.23], [-0.02, 10.67, 23.47], [-1.89, 7.61, 23.57], [-1.95, 10.62, 24.69], [1.96, 1.52, 6.92], [1.97, 4.57, 8.09], [-0.0, 1.52, 8.09], [-0.0, 3.07, 9.38], [-0.0, 12.15, 9.37], [3.93, 4.57, 10.67], [-5.89, 7.62, 10.73], [1.97, 4.57, 11.86], [0.0, 1.52, 13.32], [0.0, 4.57, 14.43], [-5.9, 7.62, 14.54], [1.97, 3.05, 15.8], [-5.9, 6.09, 15.8], [1.97, 4.57, 17.06], [-3.93, 7.62, 17.17], [0.0, 4.57, 18.28], [1.96, 1.52, 19.79], [1.96, 4.59, 20.9], [-0.07, 1.51, 20.92], [-0.11, 3.0, 22.22], [7.81, 6.12, 22.21], [4.02, 4.55, 23.45], [1.98, 1.54, 23.43], [1.96, 4.51, 24.39], [1.96, 7.62, 6.92], [1.97, 10.66, 8.09], [-0.0, 7.62, 8.09], [-0.0, 9.17, 9.38], [-0.0, 6.06, 9.37], [-3.93, 4.57, 10.67], [1.97, 7.62, 10.73], [-5.9, 4.57, 11.86], [0.0, 7.62, 13.32], [0.0, 10.67, 14.43], [1.97, 7.62, 14.54], [1.97, 9.14, 15.8], [1.97, 6.09, 15.8], [1.97, 10.67, 17.06], [3.93, 7.62, 17.17], [0.0, 10.67, 18.28], [1.97, 7.61, 19.75], [1.97, 10.63, 20.9], [0.0, 7.61, 20.95], [-0.04, 9.11, 22.22], [-0.08, 6.1, 22.23], [-3.91, 4.57, 23.52], [1.94, 7.55, 23.75], [-5.92, 4.61, 24.59], [-1.97, 1.52, 6.92], [-1.96, 4.57, 8.09], [3.93, 7.62, 8.09], [-3.94, 3.07, 9.38], [3.93, 6.06, 9.37], [-0.0, 4.57, 10.67], [-1.96, 1.53, 10.73], [-1.97, 4.57, 11.86], [3.93, 7.62, 13.32], [-3.93, 4.57, 14.43], [-1.97, 1.52, 14.54], [-1.97, 3.05, 15.8], [5.9, 6.09, 15.8], [-1.97, 4.57, 17.06], [0.0, 1.52, 17.17], [-3.93, 4.57, 18.28], [5.87, 7.61, 19.69], [-1.99, 4.56, 20.82], [3.93, 7.62, 20.98], [-3.88, 3.02, 22.26], [3.99, 6.12, 22.24], [-0.13, 4.54, 23.47], [5.85, 7.61, 23.61], [-2.0, 4.61, 24.8], [-0.82, 9.13, 43.4], [5.96, 5.07, 42.88], [3.57, 3.04, 42.81], [1.29, 9.13, 42.47], [0.26, 11.17, 41.73], [5.44, 5.07, 40.55], [-3.53, 9.14, 39.83], [2.04, 9.14, 39.63], [-0.26, 11.17, 39.43], [-1.35, 9.14, 38.72], [3.85, 3.04, 37.45], [2.75, 9.15, 36.72], [0.45, 11.17, 36.55], [-1.84, 9.12, 36.39], [4.92, 5.08, 35.66], [2.26, 9.13, 34.39], [1.15, 11.18, 33.66], [-1.14, 9.14, 33.5], [4.43, 5.05, 33.34], [-4.54, 5.08, 32.61], [0.64, 11.15, 31.34], [-0.42, 9.12, 30.62], [5.12, 5.07, 30.44], [-5.03, 5.06, 30.27], [1.76, 9.09, 29.54], [-0.96, 9.05, 28.35], [5.85, 5.07, 27.62], [3.68, 7.22, 26.78], [1.2, 9.19, 27.24], [0.17, 11.2, 27.02], [-0.82, 5.07, 43.4], [-1.9, 7.11, 42.88], [-4.3, 5.07, 42.81], [1.29, 5.07, 42.47], [0.26, 7.1, 41.73], [-2.42, 7.11, 40.55], [-3.53, 5.08, 39.83], [2.04, 5.08, 39.63], [-0.26, 7.1, 39.43], [-1.35, 5.08, 38.72], [-4.01, 5.07, 37.45], [2.75, 5.09, 36.72], [0.45, 7.11, 36.55], [-1.84, 5.05, 36.39], [-2.95, 7.11, 35.66], [2.26, 5.07, 34.39], [1.15, 7.12, 33.66], [-1.14, 5.07, 33.5], [-3.44, 7.08, 33.34], [3.32, 7.11, 32.61], [0.69, 7.09, 31.33], [-0.4, 5.09, 30.61], [-2.7, 7.1, 30.45], [2.85, 7.1, 30.26], [1.79, 5.11, 29.46], [-0.9, 5.13, 28.3], [-2.0, 7.08, 27.59], [3.59, 2.94, 27.28], [1.17, 5.04, 27.11], [0.13, 7.2, 26.29], [-0.82, 1.01, 43.4], [-1.9, 3.04, 42.88], [3.57, 7.11, 42.81], [1.29, 1.01, 42.47], [0.26, 3.04, 41.73], [-2.42, 3.04, 40.55], [4.33, 7.11, 39.83], [-5.82, 7.11, 39.63], [-0.26, 3.04, 39.43], [6.51, 7.11, 38.72], [3.85, 7.1, 37.45], [-5.12, 7.12, 36.72], [0.45, 3.04, 36.55], [6.02, 7.08, 36.39], [-2.95, 3.05, 35.66], [-5.61, 7.1, 34.39], [1.15, 3.06, 33.66], [-1.14, 1.01, 33.5], [-3.44, 3.02, 33.34], [3.32, 3.05, 32.61], [0.67, 3.09, 31.33], [-0.45, 1.03, 30.66], [-2.73, 3.05, 30.44], [2.85, 3.06, 30.24], [-6.13, 7.13, 29.65], [-1.04, 1.06, 28.41], [-2.0, 3.1, 27.58], [-4.26, 5.13, 27.51], [1.22, 0.99, 27.41], [0.16, 2.95, 26.67]], "largest_force_eV_per_A": 0.019}, "run_times": ["structure search with the learned potential PET-MAD and D3 (186 atoms): 336 s on 16 vCPUs (AMD EPYC).", "r²SCAN+rVV10 potentials and edges of a bulk crystal in our DFT code, 2 runs (5 to 8 atoms): 5 to 7 s each on 16 vCPUs (AMD EPYC, Intel Xeon).", "HSE06 band edges of a bulk crystal in our DFT code (8 atoms): 10 s on 16 vCPUs (AMD EPYC).", "HSE06 band edges of a bulk crystal in our DFT code (5 atoms): 16 s on 16 vCPUs (AMD EPYC).", "r²SCAN+rVV10 relaxation of a slab in our DFT code, 3 runs (90 to 186 atoms): 70 to 481 s each on 16 vCPUs (AMD EPYC, Intel Xeon).", "r²SCAN+rVV10 single point of a slab in our DFT code, 3 runs (90 to 186 atoms): 30 to 146 s each on 16 vCPUs (AMD EPYC, Intel Xeon)."]}